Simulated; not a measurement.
{"formula": "Ta4SiSe8", "space_group": "F-43m", "property": "Bader charges", "method": {"name": "r²SCAN, with Bader's analysis of the density", "program": "our DFT code", "known_error": "In our tests on over 100 crystals, our DFT code's and VASP's mean charges of an element differed by 0.01 e in the median, and by about 0.3 e at most, in perchlorates, where our DFT code's match a calculation with all the electrons."}, "notes": ["Sites are numbered by element in the order of the structure's list, and are given only where an element's atoms differ by 0.05 e or more.", "A Bader charge is not an oxidation state: in a salt it's usually smaller, and in an alloy it also counts how the atoms share the space.", "Our own script averages the atoms' charges, and gives any maximum of the density on a bond between two like atoms of a non-metal or metalloid to those atoms.", "Electrons between the atoms, as in an electride, count as an atom's unless the density has a maximum there.", "The values leave out spin–orbit coupling."], "structure": {"cell": {"a": 10.399}, "sites": [["Ta", "16e", 0.3988, 0.3988, 0.3988], ["Si", "4a", 0, 0, 0], ["Se", "16e", 0.1327, 0.1327, 0.1327], ["Se", "16e", 0.6362, 0.6362, 0.6362]], "relaxed_in": "r²SCAN", "starting_structure": "a guess, made by putting other elements into a structure that a learned potential had relaxed, and scaling its cell"}, "values": {"mean_charges_e": {"Ta": 1.45, "Si": 1.51, "Se": -0.91}, "charges_of_unlike_sites_e": {"Se1": -0.97, "Se2": -0.85}, "mean_basin_volumes_Å3": {"Ta": 14.5, "Si": 13.4, "Se": 26.2}}, "ground_state": {"method": "r²SCAN", "program": "our DFT code", "energy_above_hull_meV_per_atom": 130, "magnetic_order": "none"}, "run_times": {"this_property": ["Our DFT code, r²SCAN single point with Bader charges (13 atoms, 7×7×7 k-mesh): 39 s on 4 vCPUs (AMD EPYC)."]}}